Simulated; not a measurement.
{"formula": "Ra2YPtO6", "space_group": "Fm-3m", "property": "magnetic ground state among collinear orders", "method": {"name": "r²SCAN", "program": "dft", "known_error": "On oxides and halides that come out as metals without a U in our tests, it told rightly whether a magnet has a net moment or is an antiferromagnet in 25 of 44, and gave moments to 32 of 38 that have no magnetic order."}, "notes": ["The moments are spins alone, and a site's is that within a sphere whose radius is about 0.4 of its atom's shortest bond.", "The values with spin–orbit coupling rest on a further run, with no atom moved and the spins started along c. All the others leave it out.", "Nearly all the compounds of Ra from which the hull is built are copies of like elements' compounds, so a missing competing phase is likelier than usual.", "Without a U, r²SCAN can turn an insulating oxide or halide with moments into a metal.", "The magnetic orders were compared without spin–orbit coupling, which is strong on Pt, and can change which is lowest.", "r²SCAN can give a metal moments that are too large, or that the real one lacks, and can choose the wrong order."], "caution": "Some of these results are doubtful; see the notes after them.", "structure": {"cell": {"a": 8.452}, "sites": [["Ra", "8c", 0.25, 0.25, 0.25], ["Y", "4a", 0, 0, 0], ["Pt", "4b", 0.5, 0.5, 0.5], ["O", "24e", 0.2639, 0, 0]], "relaxed_in": "r²SCAN", "starting_structure": "a guess, made by putting other elements into another crystal's structure, with its cell estimated from like compounds, by learned potentials and a fit to DFT's volumes"}, "values": {"magnetic_order": "ferromagnetic", "kind_of_order_is_decided_in_this_method": true, "net_moment_μB_per_formula_unit": 1.0, "magnetisation_T": 0.077, "site_moments_μB": {"Pt": 0.32, "O": 0.09}, "spin_polarisation_at_fermi_level_percent": -99, "whole_band_gap_of_the_insulating_spin_eV": 2.8, "with_spin_orbit": {"sizes_of_spin_moments_μB": {"Pt": 0.19}, "net_spin_moment_μB_per_formula_unit": 0.56}, "without_it_on_the_same_k_points": {"sizes_of_spin_moments_μB": {"Pt": 0.32}, "net_spin_moment_μB_per_formula_unit": 1.0}, "list_of_orders": [{"order": "parallel spins", "energy_meV_per_magnetic_atom": 0}, {"order": "spins opposed in 1/4 of the Pt–Pt pairs at 5.98 Å", "energy_meV_per_magnetic_atom": 13.7}, {"order": "spins opposed in half of the Pt–Pt pairs at 5.98 Å", "energy_meV_per_magnetic_atom": 30}, {"order": "spins opposed in 2/3 of the Pt–Pt pairs at 5.98 Å (0.2 μB on Pt)", "energy_meV_per_magnetic_atom": 45}]}, "ground_state": {"method": "r²SCAN", "program": "dft", "energy_above_hull_meV_per_atom": 0}, "notes_on_the_results": {"notes": ["By their coarse meshes of k-points, the list's energies can be several meV off.", "The polarisation is averaged over about 0.1 eV, and is negative since it favours the minority spin.", "This is the lowest state found from nine collinear starts. The list's distances and energies, per Pt, are from rougher runs with fewer k-points, on the structure relaxed from parallel spins. With the full k-points, and relaxed only where that promised a gain, the best other state of short period (spins opposed in half of the pairs at 5.98 Å) lies 30 meV per Pt higher. An order that turns over less often, as with two layers up and two down, or unevenly, as with one spin in four, lies closer to parallel spins, at +16.0 meV per Pt with the full k-points, but isn't counted as the best other state. The list leaves out the state without moments, which lies at +49.", "The Pt ions lie on a symmetry axis and, by a rough count from the net moment, may have their d level partly filled. Uniform strains that split it led to no clearly lower state, but no run started from a Jahn–Teller distortion that alternates from ion to ion. So r²SCAN could have missed a gap that needs such a distortion, or an order of the orbitals or charges.", "It is a half-metal, with its gap in the majority spin."]}}